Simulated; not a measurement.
{"formula": "LiPdGa", "space_group": "P-3m1", "property": "plasma frequency and Fermi velocity", "method": {"name": "r²SCAN", "program": "The DFT code and BoltzTraP2 26.3.1", "known_error": "In our tests on 28 metals, its plasma frequencies missed the measured ones by 13% in the median and were mostly too high, most of all in the magnets Fe and FeSn, at 1.7 and 2.6 times the measured."}, "notes": ["BoltzTraP2 interpolated the bands from 303 irreducible k-points. The sums over the Fermi surface are at 300 K, without spin–orbit coupling. The plasma frequency is Drude's, unscreened. All electrons are taken to have one mean free path λ, which isn't calculated. Correlations that make electrons heavier are left out."], "values": {"plasma_frequency_eV": 7.09, "rms_fermi_velocity_1e5_m_per_s": 9.73, "resistivity_times_mean_free_path_1e-16_ohm_m2": 9.73, "lowest_plasma_frequency_eV": 6.81, "highest_plasma_frequency_eV": 7.63, "resistivity_times_mean_free_path_along_best_axis_1e-16_ohm_m2": 8.49, "resistivity_times_mean_free_path_along_worst_axis_1e-16_ohm_m2": 10.5}, "structure": {"cell": {"a": 4.321, "c": 5.186}, "sites": [["Li", "1a", 0, 0, 0], ["Li", "1b", 0, 0, 0.5], ["Pd", "2d", "1/3", "2/3", 0.1847], ["Ga", "2d", "1/3", "2/3", 0.6867]], "relaxed_in": "r²SCAN", "starting_structure": "a guess, made by putting other elements into another crystal's structure, and relaxing or resizing it with learned potentials"}, "ground_state": {"method": "r²SCAN", "program": "dft", "energy_above_hull_meV_per_atom": 0, "magnetic_order": "none"}, "notes_on_the_results": {"notes": ["The plasma frequency is 6.81 eV in the ab plane and 7.63 along c, with a root mean square of 7.09. On their own k-mesh, these sums have 0.28 states per eV and atom at the Fermi level.", "The resistivity times λ is 10.5 × 10⁻¹⁶ Ω m² in the ab plane and 8.49 along c, with a harmonic mean of 9.73."]}, "run_times": {"this_property": ["r²SCAN single point with band energies, 3 runs (6 atoms, 486 k-points): from 14 s (bands at 303 k-points) to 18 s (bands at 320 k-points) on 4 vCPUs (Intel Xeon), summing to 48 s.", "BoltzTraP2, band interpolation and Boltzmann transport, 2 runs (6 atoms, 4 bands): 12 s (303 irreducible k-points) and 15 s (101 irreducible k-points) on 4 vCPUs (AMD EPYC).", "Together these used 5.0 vCPU-minutes."]}}